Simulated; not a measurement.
{"formula": "Sc7Zr", "space_group": "Pmm2", "property": "plasma frequency and Fermi velocity", "method": {"name": "r²SCAN", "program": "The DFT code and BoltzTraP2 26.3.1", "known_error": "In our tests on 28 metals, its plasma frequencies missed the measured ones by 13% in the median and were mostly too high, most of all in the magnets Fe and FeSn, at 1.7 and 2.6 times the measured."}, "notes": ["BoltzTraP2 interpolated the bands from 1235 irreducible k-points. The sums over the Fermi surface are at 300 K, without spin–orbit coupling. The plasma frequency is Drude's, unscreened. All electrons are taken to have one mean free path λ, which isn't calculated. Correlations that make electrons heavier are left out.", "These are the figures of the magnetic order that is given, and can change much with that order.", "The remaining notes are on the crystal's structure and ground state.", "r²SCAN can give a metal moments that are too large, or that the real one lacks, and can choose the wrong order."], "caution": "The crystal's structure or ground state is in some doubt; see the notes after the results.", "structure": {"cell": {"a": 3.284, "b": 10.538, "c": 5.709}, "sites": [["Sc", "1a", 0, 0, 0], ["Sc", "1b", 0, 0.5, 0.0045], ["Sc", "1c", 0.5, 0, 0.5015], ["Sc", "2g", 0, 0.2554, 0.3362], ["Sc", "2h", 0.5, 0.2551, 0.8311], ["Zr", "1d", 0.5, 0.5, 0.4985]], "relaxed_in": "r²SCAN", "starting_structure": "a guess, made by putting other elements into another crystal's structure, and relaxing or resizing it with learned potentials"}, "values": {"plasma_frequency_eV": 2.22, "rms_fermi_velocity_1e5_m_per_s": 2.35, "resistivity_times_mean_free_path_1e-16_ohm_m2": 25.7, "lowest_plasma_frequency_eV": 1.97, "highest_plasma_frequency_eV": 2.38, "resistivity_times_mean_free_path_along_best_axis_1e-16_ohm_m2": 22.2, "resistivity_times_mean_free_path_along_worst_axis_1e-16_ohm_m2": 31.6, "spin_polarisation_of_current_percent": 36}, "ground_state": {"method": "r²SCAN", "program": "dft", "energy_above_hull_meV_per_atom": 7, "magnetic_order": "ferromagnetic", "kind_of_order_is_decided_in_this_method": false}, "notes_on_the_results": {"notes": ["The plasma frequency is 2.38 eV along a, 2.28 along b and 1.97 along c, with a root mean square of 2.22.", "The resistivity times λ is 22.2 × 10⁻¹⁶ Ω m² along a, 24.9 along b and 31.6 along c, with a harmonic mean of 25.7.", "The mean plasma frequency is 1.83 eV for the majority spin and 1.25 eV for the minority spin, which add in squares. In these sums the two spins have 0.40 and 0.44 states per eV and atom, with root-mean-square velocities of 2.82 and 1.83 × 10⁵ m/s. With one relaxation time, the current's spin polarisation is 36%, in favour of the majority spin.", "The remaining notes are on the crystal's structure and ground state.", "The magnetic order is undecided, since the lowest states are too close to rank with confidence."]}, "run_times": {"this_property": ["r²SCAN single point with band energies, 8 runs (8 atoms, 480 k-points, spin-polarised): from 29 s (bands at 78 k-points) to 58 s (bands at 618 k-points) on 16 vCPUs (AMD EPYC), summing to 5.9 min.", "BoltzTraP2, band interpolation and Boltzmann transport, 4 runs (8 atoms, 19 bands): from 7 s (78 irreducible k-points) to 14 s (1,235 irreducible k-points) on 4 vCPUs (AMD EPYC), summing to 41 s.", "Together these used 97 vCPU-minutes."]}}